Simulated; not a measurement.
{"title": "Ag dissolved in Ta₅N₆", "series": ["Ag in conducting nitrides, between the sites", "Ag in conducting nitrides, on a metal's site", "Ag in conducting nitrides, on a non-metal's site", "Guests in Ta₅N₆, between the sites", "Guests in Ta₅N₆, on the N site", "Guests in Ta₅N₆, on the Ta site"], "method": "Plane-wave PAW DFT in our DFT code, in a neutral periodic cell of the ideal crystal, of fixed size, at 0 K, with no zero-point energy or spin–orbit coupling. The learned potential PET-MAD-S 1.6 proposed starting structures, and gives none of the values. r²SCAN relaxed them with quicker settings: a 2×2×1 k-mesh, a smearing of 0.2 eV, coarser grids, larger cores for a host's late metals, and plane waves that fade out around 390 eV. r²SCAN's energies are single points at those structures, on a 7×7×3 mesh (interpolated from a coarser one) with that cutoff at 510 eV and a search for lower electronic and magnetic states, and are extrapolated from a smearing of 0.1 eV to none. PBEsol, RPBE and optB86b-vdW gave single points on the coarse mesh, with spin only where r²SCAN has moments and with those structures stretched to each one's own lattice, and take r²SCAN's correction for the mesh. Tantalum has 13 valence electrons.", "definitions": "A solution energy is that of putting one guest atom in the crystal, and is positive where that costs energy. The guest comes from face-centred cubic Ag. A removed host atom joins its own pure element (body-centred cubic Ta; N₂ gas), so energies for different sites aren't for one equilibrium. A relaxation volume is by how much the defect would swell the crystal at a fixed shape (which the bulk modulus also assumes), from the cell's pressure. The strain energy is roughly what that swelling would take off the solution energy, and hasn't been taken off.", "known_errors": "These solution energies haven't been checked against measurements. In tests, a final mesh 1.6 times as dense moved 9 solution energies by 0.03 eV on average (0.9% of their size, and 0.06 eV at most). Cells of twice the size moved 15 solution energies by 0.05 eV on average (1.4% of their size, and 0.19 eV at most). VASP in our DFT code's place moved 9 solution energies by 0.01 eV on average (0.3% of their size, and 0.03 eV at most).", "host": {"name": "Ta₅N₆", "structure": "Nb₅N₆ type, with ordered metal vacancies", "space_group": "P6_3/mcm (193)", "r²SCAN lattice constants, Å": [5.186, 5.186, 10.42], "r²SCAN bulk modulus, GPa": 306, "supercell": "176 sites, at least 10.37 Å from their images", "formation energy, eV per atom": {"r²SCAN": -1.3, "PBEsol": -1.31, "RPBE": -0.93, "optB86b-vdW": -1.3}, "r²SCAN mean Bader charges, e": {"Ta": 2.05, "N": -1.71}}, "sites": {"on the Ta site": {"solution energy, eV": {"against pure Ta": {"r²SCAN": 3.58, "PBEsol": 4.12, "RPBE": 3.59, "optB86b-vdW": 3.95}}, "agreement": "r²SCAN, PBEsol, RPBE and optB86b-vdW put it from 3.58 to 4.12 eV, a spread of 15% of r²SCAN's value.", "in r²SCAN": {"guest's nearest atoms' distances, Å": {"N": [2.27, 2.27, 2.27, 2.27, 2.27, 2.27], "Ta": [2.84, 2.84, 2.84]}, "guest's Bader charge, e": 0.61, "guest's Bader volume, Å³": 12.6, "guest's moment, μB": 0.0, "relaxation volume, Å³": 4.8, "those distances in the perfect crystal, Å": {"N": [2.13, 2.13, 2.13, 2.13, 2.13, 2.13]}, "guest's distance from the site, Å": 0.0, "largest move of a host atom, Å": 0.16, "strain energy of the fixed cell, eV": 0.01, "atoms around the guest (x y z from it, Å)": "N 0.97 1.53 -1.37; N -0.84 -1.61 1.37; N 0.84 -1.61 -1.37; N 1.81 0.08 1.37; N -1.82 0.07 -1.37; N -0.97 1.53 1.37; Ta 2.46 1.42 0.00; Ta 0.00 -2.84 0.00; Ta -2.46 1.42 0.00; Ta 1.75 -0.05 -2.62; Ta -0.92 -1.49 -2.62; Ta -0.83 1.54 -2.62; Ta 0.92 -1.49 2.62; Ta 0.83 1.54 2.62; Ta -1.75 -0.05 2.62", "each Wyckoff site's energy over the lowest, with the quicker settings, eV": [["4d", 0.0], ["6g", 1.55]]}}, "on the N site": {"solution energy, eV": {"against pure N": {"r²SCAN": 5.14, "PBEsol": 5.08, "RPBE": 4.61, "optB86b-vdW": 5.07}}, "agreement": "r²SCAN, PBEsol, RPBE and optB86b-vdW put it from 4.61 to 5.14 eV, a spread of 10% of r²SCAN's value.", "in r²SCAN": {"guest's nearest atoms' distances, Å": {"N": [2.3, 2.3, 2.42, 2.42, 2.82], "Ta": [2.64, 2.65, 2.73, 2.73]}, "guest's Bader charge, e": -0.04, "guest's Bader volume, Å³": 14.4, "guest's moment, μB": 0.0, "relaxation volume, Å³": 7.6, "those distances in the perfect crystal, Å": {"Ta": [2.13, 2.13, 2.18, 2.18, 2.19], "N": [2.68]}, "guest's distance from the site, Å": 1.53, "largest move of a host atom, Å": 0.13, "strain energy of the fixed cell, eV": 0.03, "atoms around the guest (x y z from it, Å)": "N -1.42 -1.61 0.81; N -1.42 1.61 0.81; N 0.43 1.58 -1.78; N 0.44 -1.58 -1.78; Ta 2.18 -1.43 -0.39; Ta 2.19 1.43 -0.40; Ta 0.35 1.52 2.23; Ta 0.35 -1.52 2.24; N -2.24 0.00 -1.72; Ta -2.16 0.00 2.18; Ta -0.44 3.07 -0.48; Ta -0.44 -3.07 -0.48; N 1.21 2.96 0.82; N 1.21 -2.96 0.83; Ta 1.23 0.00 -3.11; N 2.95 0.00 -1.77; Ta -3.10 -1.53 -0.48"}}, "added, as an interstitial": {"solution energy, eV": {"r²SCAN": 4.54, "PBEsol": 4.51, "RPBE": 4.75, "optB86b-vdW": 4.45}, "agreement": "r²SCAN, PBEsol, RPBE and optB86b-vdW put it from 4.45 to 4.75 eV, a spread of 7% of r²SCAN's value.", "in r²SCAN": {"form": "The guest lies off the sites, 2.18 Å from the nearest.", "guest's nearest atoms' distances, Å": {"N": [2.28, 2.28, 2.3, 2.3, 2.3, 2.3]}, "guest's Bader charge, e": 0.58, "guest's Bader volume, Å³": 12.4, "guest's moment, μB": 0.0, "relaxation volume, Å³": 11.2, "atoms around the guest (x y z from it, Å)": "N 0.93 1.61 1.32; N -0.93 -1.61 -1.32; N -1.88 -0.01 1.33; N -0.93 1.63 -1.33; N 1.88 0.01 -1.33; N 0.93 -1.63 1.33; Ta 0.00 3.09 0.00; Ta -2.68 -1.54 0.00; Ta 2.68 1.54 0.00; Ta 0.01 -3.09 0.00; Ta -0.85 1.44 2.66; Ta -1.68 0.02 -2.66; Ta 1.68 -0.02 2.66; Ta 0.85 -1.44 -2.66; Ta -2.73 1.58 0.00; Ta 0.86 1.48 -2.66; Ta -0.85 -1.48 2.66; Ta 2.74 -1.58 0.00", "strain energy of the fixed cell, eV": 0.06}}}, "notes_on_the_results": {"doubts": ["In r²SCAN this ideal crystal would gain by forming vacancies at any chemical potentials, so a real one probably differs from it, and nothing is given for an equilibrium."]}, "run_times": ["r²SCAN relaxation of the perfect supercell, in our DFT code (176 atoms): 78 s on 16 vCPUs (AMD EPYC).", "r²SCAN single points at the full cutoff, on the fine mesh with a search for lower electronic states, and on the coarse mesh, in our DFT code, 3 runs (176 atoms): 436 to 936 s each on 32 vCPUs (AMD EPYC, Intel Xeon).", "single points in PBEsol, RPBE, optB86b-vdW, in our DFT code, 3 runs (176 atoms): 136 to 547 s each on 8 vCPUs (AMD EPYC, Intel Xeon).", "relaxations of a reference crystal or molecule in each functional, in our DFT code, 8 runs (1 to 22 atoms): 5 to 45 s each on 8 vCPUs (AMD EPYC).", "a search for single sites' forms with the learned potential PET-MAD-S 1.6, which only proposes structures, 2 runs (176 atoms): 150 to 187 s each on 4 vCPUs (Intel Xeon).", "r²SCAN relaxations of one site, in our DFT code, 2 runs (176 atoms): 199 to 216 s each on 8 vCPUs (AMD EPYC).", "a search for forms and paths with the learned potential PET-MAD-S 1.6, which only proposes structures (177 atoms): 8,009 s on 8 vCPUs (AMD EPYC).", "a stretch of the search for the lowest path, which is many r²SCAN relaxations and elastic bands, in our DFT code, 9 runs (177 atoms): 11 to 6,257 s each on 16 vCPUs (AMD EPYC, Intel Xeon).", "a search for forms and paths with the learned potential PET-OMat-S 1.0, which only proposes structures (177 atoms): 10,873 s on 8 vCPUs (AMD EPYC).", "a stretch of the search for the lowest path, which is many r²SCAN relaxations and elastic bands, in our DFT code (177 atoms): 669 s on one H100.", "r²SCAN single points at the full cutoff, on the fine mesh with a search for lower electronic states, and on the coarse mesh, in our DFT code, 3 runs (177 atoms): 61 to 64 s each on one H100.", "single points in PBEsol, RPBE, optB86b-vdW, in our DFT code (177 atoms): 23 s on one H100.", "single points in HSE06, in our DFT code (177 atoms): 68 s on one H100."]}